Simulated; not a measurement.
{"property": "segregation of a dopant, solute or vacancy to a planar fault", "host": "GaSb", "host_structure": "zinc-blende", "fault": "antiphase boundary on (1 1 0)", "guest": "Tl on a site of Ga, neutral", "series": ["Guests on sites of Ga at the antiphase boundary on (1 1 0) in zinc-blende GaSb"], "definition": "A segregation energy is that of the cell with the guest at a site, less that with it at the reference, 7.6 Å from the fault's middle. A negative one means that the fault binds the guest. The two elements change places across the boundary, so that as built like atoms bond, as many of each. The record is for this charge alone, which needn't be the stable one.", "method": "r²SCAN in VASP 6.6.1, with plane waves and PAW, in a fixed periodic cell of 128 sites, in which the faults lie 17 Å apart and the guest 10.6 Å from its images. The learned potential PET-MAD, which knows no charge, relaxed 16 starts, with the guest or its neighbours pushed off each site. r²SCAN relaxed every atom, from each ideal site, shaken and without symmetry. It took the PAW files Sb_GW, Ga and Tl_d, and our own optimiser moved the atoms. Any Bader charges are critic2's, on VASP's grid, and any moments are within the PAW spheres. The plane waves had a cutoff of 350 eV, with Gaussian smearing of 0.01 eV, and energies are taken to zero width. The k-mesh was 2×2×1, shifted off Γ. Each final structure was run with and without spin, unless it had closed shells and a gap of over 0.4 eV, and the lower state kept. HSE06 and PBEsol repeated the main sites as single points on r²SCAN's structures, at 350 and 350 eV. The structures were scaled by 0.999 for PBEsol, which brings the pure host to that functional's own volume. HSE06 began from r²SCAN's spin, at the one k-point (¼, ¼, ¼) and with a coarser grid for the orbitals, and its energies add r²SCAN's change from those to its own mesh and grid. There is no spin–orbit coupling, and no vibration or temperature. Neighbours are listed out to 3.24 Å, or to 1.22 times the nearest one's distance if that is more. The clean fault's and the perfect crystal's values are from smaller cells, with their own meshes and cutoffs.", "known_errors": "No segregation energy has been checked against a measurement. Wider or longer cells moved ten guests' energies by 0.003 eV (3%) on average, and at most by 0.019. A search with about three times the starts, and harder shakes, changed one of 32 cases drawn at random by over 0.01 eV: an interstitial H, by 0.08. None of those guests had a lone pair. Any checks and tests that are quoted were made in another program, our DFT code, on like cells. On 33 cases in semiconductors, the two programs' segregation energies differed on average by 0.005 eV (2%) in r²SCAN and 0.004 (2%) in HSE06, and at most by 0.04 of 1.5 eV.", "segregation_energy_on_the_site_nearest_the_fault's_middle_eV": {"r2SCAN": -0.072, "HSE06": -0.067, "PBEsol": -0.065}, "agreement": "The methods agree on the sign. They span 0.007, or 10% of their mean size.", "sites": [{"height_ang": -0.99, "segregation_energy_eV": {"r2SCAN": -0.072, "HSE06": -0.067, "PBEsol": -0.065}, "r2SCAN": {"without_the_guest": {"neighbours_ang": "1 Ga at 2.433, 3 Sb at 2.671"}, "neighbours_ang": "1 Ga at 2.578, 2 Sb at 2.861, 1 Sb at 2.866", "move_off_the_site_ang": 0.15, "bader_charge_e": 0.0, "gap_on_a_mesh_that_misses_the_band_edges_eV": 1.22}}, {"height_ang": -3.27, "segregation_energy_eV": {"r2SCAN": -0.011, "HSE06": -0.011, "PBEsol": -0.01}, "r2SCAN": {"without_the_guest": {"neighbours_ang": "2 Sb at 2.652, 1 Sb at 2.658, 1 Sb at 2.670"}, "neighbours_ang": "2 Sb at 2.822, 1 Sb at 2.828, 1 Sb at 2.843", "move_off_the_site_ang": 0.01, "bader_charge_e": 0.1, "gap_on_a_mesh_that_misses_the_band_edges_eV": 1.22}}, {"height_ang": -5.43, "segregation_energy_eV": {"r2SCAN": 0.005}, "r2SCAN": {"without_the_guest": {"neighbours_ang": "4 Sb at 2.655"}, "neighbours_ang": "4 Sb at 2.826", "move_off_the_site_ang": 0.01, "bader_charge_e": 0.1, "gap_on_a_mesh_that_misses_the_band_edges_eV": 1.21}}, {"height_ang": -7.59, "role": "the reference", "stands_at_eV": 0.0, "r2SCAN": {"without_the_guest": {"neighbours_ang": "4 Sb at 2.656"}, "neighbours_ang": "4 Sb at 2.825", "move_off_the_site_ang": 0.0, "bader_charge_e": 0.1, "gap_on_a_mesh_that_misses_the_band_edges_eV": 1.22}}], "relaxation_volume_at_the_reference_from_the_cell's_pressure_r2SCAN_ang3": 14.3, "clean_fault_r2SCAN": {"energy_mJ_per_m2": 201, "expansion_along_the_normal_ang": 0.016, "volume_for_each_site_ang3": 28.86}, "perfect_crystal_r2SCAN": {"space_group": "F-43m (216)", "unstrained_cell_to_which_the_indices_refer": {"a_ang": 6.133, "b_ang": 6.133, "c_ang": 6.133, "alpha": 90.0, "beta": 90.0, "gamma": 90.0}, "bulk_modulus_at_fixed_shape_and_sites_GPa": 54, "unstrained_gap_on_its_own_denser_mesh_eV": 0.44}, "structures_r2SCAN": {"about": "The atoms are those nearest the guest, in Å from it, with z along the fault's normal.", "cell_ang": [[8.673, -6.133, 0.0], [8.673, 6.133, 0.0], [0.0, 0.0, 34.724]], "at_a_height_of_-0.99_ang": ["Tl 0.000 0.000 0.000", "Ga -0.003 -1.502 2.096", "Sb -0.003 -1.374 -2.508", "Sb 2.256 1.735 -0.314", "Sb -2.260 1.734 -0.314", "Sb -0.003 0.095 4.199", "Sb 2.218 -2.936 2.069", "Sb -2.224 -2.935 2.069", "Ga 2.172 -2.858 -2.449", "Ga -2.178 -2.858 -2.448", "Ga 4.356 0.122 -0.125", "Ga -4.361 0.122 -0.125", "Sb 2.183 3.275 2.053", "Sb -2.190 3.275 2.052", "Ga -0.003 0.208 -4.613", "Ga 2.189 3.330 -2.434", "Ga -2.195 3.330 -2.433", "Ga 4.331 -1.295 1.862", "Ga -4.338 -1.294 1.862"], "at_the_reference": ["Tl 0.000 0.000 0.000", "Sb 2.294 1.644 -0.006", "Sb -2.297 1.644 -0.007", "Sb -0.002 -1.620 -2.316", "Sb 0.000 -1.625 2.313", "Ga 4.369 0.015 -0.005", "Ga -0.001 0.034 4.371", "Ga -4.371 0.012 -0.005", "Ga -2.190 -3.096 2.193", "Ga 2.189 -3.096 2.194", "Ga 2.187 -3.092 -2.208", "Ga -2.191 -3.092 -2.207", "Ga -2.195 3.108 2.189", "Ga 2.193 3.109 2.189", "Ga 2.191 3.108 -2.204", "Ga -0.002 0.004 -4.398", "Ga -2.195 3.109 -2.204"]}, "run_times": ["r²SCAN relaxation of the perfect crystal, in VASP (2 atoms): 129 s on 16 vCPUs (AMD EPYC).", "a search of a boundary's structures on the learned potential PET-MAD (32 atoms): 47 s on 16 vCPUs (AMD EPYC).", "r²SCAN relaxation of a fault, with single points of it and of the perfect crystal, in VASP (32 atoms): 2,581 s on 32 vCPUs (AMD EPYC).", "a search of a guest's sites and forms on the learned potential PET-MAD (128 atoms): 92 s on 16 vCPUs (AMD EPYC).", "r²SCAN runs of the wide cell without a guest, in VASP, 2 runs (128 atoms): 488 to 2,312 s each on 32 vCPUs (AMD EPYC, Intel Xeon).", "r²SCAN relaxation and single point of a guest at one site, in VASP, 4 runs (128 atoms): 1,051 to 1,324 s each on 32 vCPUs (AMD EPYC, Intel Xeon).", "HSE06 single points on r²SCAN's structures, in VASP, 3 runs (128 atoms): 879 to 1,281 s each on 32 vCPUs (AMD EPYC, Intel Xeon).", "PBEsol search for the perfect crystal's volume, in VASP (2 atoms): 32 s on 16 vCPUs (AMD EPYC).", "PBEsol single points on r²SCAN's structures, in VASP, 3 runs (128 atoms): 186 to 288 s each on 32 vCPUs (AMD EPYC)."]}